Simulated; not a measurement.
{"series": "Pairs of an interstitial H with a defect on a site of Zn in zinc-blende ZnS, at the charge -2", "what_changes": "the partner", "about": "These values are gathered from the members' own records, and the series may have further members that aren't given here. A pair of members is compared in the methods that have both. The methods disagree on it if two put it in opposite orders, each by more than any stated margin, and it's otherwise too close to tell if one is within that margin. Signs are counted likewise. A percentage is null where the mean size is within the margin. Agreement between methods doesn't show that they're right.", "quantities": [{"quantity": "the relaxation volume with the Fermi level tied to the valence band's edge, in Å³", "methods_and_checks": ["Plane-wave PAW DFT, from supercells' stresses, with each method on its own lattice. Against measurements, and as a share of their mean size, HSE06 missed the volumes of 12 dopants in Si, Ge, GaAs and diamond by 20% on average, the pressure shifts of 16 levels in Si, Ge, GaAs and InP by 19%, and the traceless dipoles of 6 defects in Si and diamond by 26%, with every clear sign right. Most of those levels' shifts are largely the band's own. No other host was checked, and so no oxide or nitride."], "members": [{"member": "Ag on a site of Zn", "note": "In the search this pair lay above its separated parts at every Fermi level, so it isn't bound, and would last only while they can't move.", "HSE06": 13.4, "DD-r²SCAN": 12.9, "r²SCAN": 12.4}, {"member": "Na on a site of Zn", "note": "In the search this pair lay above its separated parts at every Fermi level, so it isn't bound, and would last only while they can't move.", "HSE06": 16.9, "DD-r²SCAN": 16.1, "r²SCAN": 15.9}], "agreement": {"margin": 0.7, "all methods": {"on_each_member's_sign": {"agree": 2, "disagree": 0}, "on_each_pair's_order": {"agree": 1, "disagree": 0}}, "DD-r²SCAN against HSE06": {"on_each_member's_sign": {"agree": 2, "disagree": 0}, "on_each_pair's_order": {"agree": 1, "disagree": 0}, "mean_difference": -0.65, "mean_absolute_difference_as_percent_of_the_mean_size": 4.3, "mean_absolute_difference_in_changes_between_members_as_percent_of_their_mean_size": 8.6}, "r²SCAN against HSE06": {"on_each_member's_sign": {"agree": 2, "disagree": 0}, "on_each_pair's_order": {"agree": 1, "disagree": 0}, "mean_difference": -1.0, "mean_absolute_difference_as_percent_of_the_mean_size": 6.6, "mean_absolute_difference_in_changes_between_members_as_percent_of_their_mean_size": 0.0}}}]}